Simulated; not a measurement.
{"material": "Fm-3m Ag(110) on Pnma LaRhO₃(001)", "family": "metals on semiconductors and insulators", "design": {"substrate": "LaRhO3", "film": "Ag", "fit": 1}, "method": "One abrupt interface between two stoichiometric slabs in vacuum, at 0 K, with the film strained to the substrate. Indices are on the axes of each space group's standard setting. Each crystal was relaxed beforehand in r²SCAN+rVV10 in VASP. The learned potential PET-MAD ranked its faces and endings, and with D3 chose the arrangement, and but for magnetic metals and some other magnets set the film's thinning and inner displacements and each slab's far face, which DFT holds as they are. r²SCAN+rVV10 in our DFT code (PAW, 480 eV, dipole correction) relaxed up to 6 Å on each side of the interface, and the same atoms of each slab alone, for up to three pairs of endings. The values are those of the pair with the highest work of separation less the cost of its two cuts, which is the potential's less what the bare slabs gain in DFT. Band edges are those of the unstrained bulk crystals in HSE06, plus any spin–orbit shift from r²SCAN in VASP, lined up by the atoms' potentials in each slab's middle, and followed to the interface along any field there.", "check_against_measurements": {"summary": "The barriers were compared with published measurements on 249 pairs, whatever face was measured and with a pair's two barriers related by its measured gap, and were 0.45 eV off for electrons and 0.53 for holes (root mean square), with the largest misses on wide gaps. Their differences between two substrates under one metal beat predicting none, though for electrons only narrowly without the gaps of over 5 eV, but those between two metals on one substrate didn't: they were 0.44 eV off against 0.38, though 70% of those measured at 0.2 eV or more had the right sign. The works were compared with those of 62 pairs, mostly from liquid drops on ceramics or glass and then raised by 28% (the median by which the solid metals' calculated surface energies exceed their liquids' measured surface tensions), and were 0.76 J/m² too high on average, most of all on nitrides, SiC and diamond, and their differences were worse than predicting none (1.04 against 0.54 J/m²). The dipole is unchecked. Where two metals' barriers were calculated to differ by 0.65 eV or more, the measured difference was typically a third of that, so a ranking of metals is the calculation's, and may not hold in real contacts. The 25 electron barriers that were calculated at 0.6 eV or less, with 1.5 eV or more for holes, were 0.5 eV too low on average. About a fifth of the library was added after this comparison: most of its magnets, ordered alloys and semimetals, every crystal of over 24 atoms, and those with Pr, Nd or a noble gas. Eleven electron barriers with those metals, seven of them Cr's, were then 0.77 eV off, or 0.43 without Cr on BN, which was 2.2 eV too low. Three more were stopped unfinished.", "properties": {"electron barrier": {"bar": "missed, with an error in a change of substrate of 0.63 eV, against a bar of 0.40 and 1.31 for predicting no change", "least_change_taken_as_resolved": "0.65 eV"}, "hole barrier": {"bar": "missed, with an error in a change of substrate of 0.80 eV, against a bar of 0.40 and 1.71 for predicting no change", "least_change_taken_as_resolved": "0.8 eV"}}, "failed": {"a barrier's change between two metals on one substrate": "an error of 0.44 eV, against a bar of 0.40 and 0.38 for predicting no change", "work of separation": "an error in a change of 1.04 J/m², against a bar of 0.45 and 0.54 for predicting no change"}}, "known_limit": "Against measurements of liquid metals on crystals with a gap, this method's works of separation did worse than predicting no change. They are those of ideal, clean faces, and can be many times the measured ones, above all on diamond, SiC and nitrides.", "warnings": ["Nothing tests how far the two crystals would react in time, or whether this interface could be grown. Other faces, endings or oxygen contents can give very different values."], "caution": "Some of these results are doubtful; see the notes after them.", "substrate": {"formula": "LaRhO3", "space_group": "Pnma", "lattice_lengths_A": [5.721, 7.881, 5.514], "face": "(001)", "cells_in_the_ending": 1, "outer_planes_before_relaxing": "O₂, O at 0.5 Å, La₂Rh₂ at 1.1 Å, O at 1.6 Å", "on_the_relaxed_bare_face": "each element's outermost atom lies at a depth of 0.0 Å for O, 0.8 Å for La and 1.0 Å for Rh", "hse06_gap_eV": 2.15, "r2scan_rvv10_gap_without_spin_orbit_coupling_eV": 0.87, "spin_orbit_coupling_included": true, "bare_ionisation_energy_eV": 5.55, "bare_electron_affinity_eV": 3.4}, "film": {"formula": "Ag", "space_group": "Fm-3m", "lattice_lengths_A": [4.083, 4.083, 4.083], "face": "(110)", "cells_in_the_ending": 1, "outer_planes_before_relaxing": "Ag, Ag at 1.4 Å, Ag at 2.9 Å", "note": "The lattice lengths are the unstrained crystal's, and the bare levels the strained film's.", "bare_work_function_eV": 4.23}, "fit": "4 cells of Ag(110) on 1 of LaRhO₃(001), with [1-10] along [100], in 45.1 Å² and 112 atoms; the film is strained by −0.9% and −3.5% in the plane and +2.9% along its normal", "values": {"electron_barrier_eV": 1.12, "hole_barrier_eV": 1.03, "work_of_separation_J_per_m2": 1.38, "shortest_distance_across_A": 2.1, "interface_dipole_eV": -0.29}, "standard_errors": {}, "definitions": {"electron_barrier_eV": "The substrate's conduction edge less the Fermi level.", "hole_barrier_eV": "The Fermi level less the substrate's valence edge.", "work_of_separation_J_per_m2": "The energy to part the interface into two relaxed slabs, with the film still strained.", "shortest_distance_across_A": "The shortest distance between an atom of the substrate and one of the film.", "interface_dipole_eV": "How far joining raises the film's levels against the substrate's, from where a common vacuum level puts them."}, "search": ["the learned potential PET-MAD, with D3's dispersion, relaxed 32 placings, and has a work of separation of 1.49 J/m² for this one", "LaRhO₃ ends, before relaxing and in one cell of its face, in O₂, O at 0.5 Å, La₂Rh₂ at 1.1 Å, O at 1.6 Å"], "other_endings": [], "bonding": "shortest distance across 2.10 Å (Ag–O, the film's atom first); contacts within 1.17 times their covalent radii and 0.7 Å of both atoms' shortest: Ag–O 4.4 per nm² at 2.10 Å, Ag–Rh 4.4 per nm² at 2.83–2.84 Å, Ag–La 2.2 per nm² at 3.50 Å", "structure": {"cell_A": [[5.721, 0.0, 0.0], [0.0, 7.881, 0.0], [0.0, 0.0, 48.0]], "symbols": "O O O La Rh Rh La O O O O O O La Rh Rh La O O O O O O La Rh Rh La O O O O O O La Rh Rh La O O O O O O La Rh Rh La O O O O O O La Rh Rh La O O O O O O La Rh Rh La O O O O O O La Rh Rh La O O O Ag Ag Ag Ag Ag Ag Ag Ag Ag Ag Ag Ag Ag Ag Ag Ag Ag Ag Ag Ag Ag Ag Ag Ag Ag Ag Ag Ag Ag Ag Ag Ag", "substrate_atoms": 80, "positions_from_the_learned_potential_A": [[0.98, 4.11, 7.36], [0.98, 7.74, 7.36], [2.73, 1.98, 7.88], [5.54, 5.93, 8.16], [2.68, 0.03, 8.38], [2.68, 3.93, 8.38], [0.28, 1.98, 8.18], [3.07, 5.92, 8.58], [4.54, 3.58, 9.33], [4.55, 0.38, 9.33], [1.72, 3.55, 10.07], [1.75, 0.35, 10.09], [0.17, 5.91, 10.46], [3.26, 1.97, 10.93], [5.71, 0.0, 11.01], [5.71, 3.94, 11.01], [2.56, 5.91, 11.05], [5.59, 1.97, 11.57], [4.0, 4.34, 12.1], [4.01, 7.48, 12.1], [1.15, 4.33, 12.7], [1.15, 7.49, 12.7], [2.73, 1.97, 13.24], [5.37, 5.91, 13.69], [2.86, 0.0, 13.78], [2.86, 3.94, 13.78], [0.35, 1.97, 13.86], [2.99, 5.91, 14.31], [4.57, 3.55, 14.86], [4.57, 0.39, 14.86], [1.71, 3.55, 15.46], [1.71, 0.39, 15.46], [0.13, 5.91, 16.0], [3.21, 1.97, 16.45], [0.0, 0.0, 16.53], [0.0, 3.94, 16.53], [2.51, 5.91, 16.62], [5.59, 1.97, 17.07], [4.01, 4.33, 17.61], [4.01, 7.49, 17.61], [1.15, 4.33, 18.21], [1.15, 7.49, 18.21], [2.73, 1.97, 18.75], [5.37, 5.91, 19.21], [2.86, 0.0, 19.29], [2.86, 3.94, 19.29], [0.35, 1.97, 19.37], [2.99, 5.91, 19.83], [4.57, 3.55, 20.37], [4.57, 0.39, 20.37], [1.71, 3.55, 20.97], [1.71, 0.39, 20.97], [0.13, 5.91, 21.51], [3.21, 1.97, 21.97], [0.0, 0.0, 22.05], [0.0, 3.94, 22.05], [2.51, 5.91, 22.13], [5.59, 1.97, 22.58], [4.01, 4.33, 23.13], [4.01, 7.49, 23.13], [1.13, 4.34, 23.71], [1.13, 7.48, 23.7], [2.71, 1.98, 24.25], [5.43, 5.92, 24.8], [2.88, 0.02, 24.78], [2.88, 3.93, 24.78], [0.37, 1.98, 25.0], [3.03, 5.92, 25.31], [4.57, 3.6, 25.79], [4.57, 0.35, 25.79], [1.83, 3.58, 26.52], [1.83, 0.37, 26.52], [0.29, 5.92, 27.14], [3.32, 1.98, 27.52], [0.14, 7.87, 27.65], [0.14, 3.97, 27.65], [2.7, 5.93, 27.6], [5.64, 1.98, 27.88], [4.04, 4.18, 28.46], [4.05, 7.66, 28.46], [5.68, 2.04, 40.64], [4.25, 4.01, 39.24], [5.68, 2.04, 37.72], [4.25, 4.01, 36.25], [5.69, 2.04, 34.78], [4.25, 4.03, 33.3], [5.71, 2.04, 31.84], [4.26, 4.0, 30.53], [5.68, 5.98, 40.64], [4.25, 0.07, 39.24], [5.68, 5.98, 37.72], [4.25, 0.07, 36.25], [5.69, 5.99, 34.77], [4.25, 0.06, 33.3], [5.72, 5.98, 31.79], [4.25, 0.1, 30.52], [2.82, 2.04, 40.64], [1.39, 4.01, 39.24], [2.82, 2.04, 37.72], [1.39, 4.01, 36.25], [2.82, 2.04, 34.77], [1.4, 4.02, 33.26], [2.78, 2.04, 31.81], [1.35, 3.97, 30.16], [2.82, 5.98, 40.64], [1.39, 0.07, 39.24], [2.82, 5.98, 37.72], [1.39, 0.07, 36.25], [2.81, 5.98, 34.77], [1.39, 0.07, 33.27], [2.78, 5.99, 31.78], [1.35, 0.09, 30.16]], "relaxed_positions_A": [[0.98, 4.11, 7.36], [0.98, 7.74, 7.36], [2.73, 1.98, 7.88], [5.54, 5.93, 8.16], [2.68, 0.03, 8.38], [2.68, 3.93, 8.38], [0.28, 1.98, 8.18], [3.07, 5.92, 8.58], [4.54, 3.58, 9.33], [4.55, 0.38, 9.33], [1.72, 3.55, 10.07], [1.75, 0.35, 10.09], [0.17, 5.91, 10.46], [3.26, 1.97, 10.93], [5.71, 0.0, 11.01], [5.71, 3.94, 11.01], [2.56, 5.91, 11.05], [5.59, 1.97, 11.57], [4.0, 4.34, 12.1], [4.01, 7.48, 12.1], [1.15, 4.33, 12.7], [1.15, 7.49, 12.7], [2.73, 1.97, 13.24], [5.37, 5.91, 13.69], [2.86, 0.0, 13.78], [2.86, 3.94, 13.78], [0.35, 1.97, 13.86], [2.99, 5.91, 14.31], [4.57, 3.55, 14.86], [4.57, 0.39, 14.86], [1.71, 3.55, 15.46], [1.71, 0.39, 15.46], [0.13, 5.91, 16.0], [3.21, 1.97, 16.45], [0.0, 0.0, 16.53], [0.0, 3.94, 16.53], [2.51, 5.91, 16.62], [5.59, 1.97, 17.07], [4.01, 4.33, 17.61], [4.01, 7.49, 17.61], [1.15, 4.33, 18.21], [1.15, 7.49, 18.21], [2.73, 1.97, 18.75], [5.37, 5.91, 19.21], [2.86, 0.0, 19.29], [2.86, 3.94, 19.29], [0.35, 1.97, 19.37], [2.99, 5.91, 19.83], [4.57, 3.55, 20.37], [4.57, 0.39, 20.37], [1.71, 3.55, 20.97], [1.71, 0.39, 20.97], [0.13, 5.91, 21.51], [3.21, 1.97, 21.97], [0.0, 0.0, 22.05], [0.0, 3.94, 22.05], [2.51, 5.91, 22.13], [5.59, 1.97, 22.58], [4.01, 4.33, 23.13], [4.01, 7.49, 23.13], [1.15, 4.33, 23.72], [1.16, 7.5, 23.72], [2.75, 1.97, 24.28], [5.43, 5.91, 24.77], [2.89, 0.01, 24.8], [2.89, 3.94, 24.8], [0.38, 1.98, 24.9], [3.02, 5.91, 25.32], [4.6, 3.58, 25.81], [4.6, 0.37, 25.81], [1.74, 3.56, 26.5], [1.75, 0.39, 26.5], [0.19, 5.92, 27.11], [3.25, 1.98, 27.46], [0.01, 7.92, 27.63], [0.01, 3.92, 27.64], [2.59, 5.93, 27.58], [5.67, 1.98, 28.18], [3.91, 4.15, 28.44], [3.91, 7.69, 28.44], [5.64, 2.03, 40.63], [4.21, 4.0, 39.23], [5.65, 2.03, 37.71], [4.21, 4.0, 36.24], [5.65, 2.03, 34.77], [4.21, 4.01, 33.29], [5.65, 2.03, 31.83], [4.2, 3.98, 30.51], [5.64, 5.97, 40.63], [4.21, 0.06, 39.23], [5.65, 5.97, 37.71], [4.21, 0.06, 36.24], [5.65, 5.97, 34.76], [4.21, 0.05, 33.29], [5.67, 5.97, 31.76], [4.2, 0.08, 30.51], [2.78, 2.03, 40.63], [1.35, 4.0, 39.23], [2.79, 2.03, 37.71], [1.35, 4.0, 36.24], [2.78, 2.03, 34.76], [1.35, 4.0, 33.24], [2.73, 2.03, 31.78], [1.29, 3.95, 30.17], [2.78, 5.97, 40.63], [1.35, 0.06, 39.23], [2.79, 5.97, 37.71], [1.35, 0.06, 36.24], [2.77, 5.97, 34.76], [1.35, 0.06, 33.24], [2.73, 5.97, 31.76], [1.29, 0.09, 30.16]], "largest_force_eV_per_A": 0.032}, "notes_on_the_results": {"warnings": ["Alone, the slab of LaRhO₃ has states deep in its gap, as a face that isn't fully reconstructed does. Its bare levels, the dipole and the work may therefore be far from a real surface's, and so may the line-up where the crystals hardly bond."]}, "run_times": ["structure search with the learned potential PET-MAD and D3 (112 atoms): 182 s on 16 vCPUs (AMD EPYC).", "r²SCAN+rVV10 potentials and edges of a bulk crystal in our DFT code (20 atoms): 6 s on 16 vCPUs (AMD EPYC).", "HSE06 band edges of a bulk crystal in our DFT code (20 atoms): 7 s on 60 vCPUs (AMD EPYC).", "r²SCAN+rVV10 relaxation of a slab in our DFT code, 3 runs (32 to 112 atoms): 29 to 1,732 s each on 16 vCPUs (Intel Xeon).", "r²SCAN+rVV10 single point of a slab in our DFT code, 3 runs (32 to 112 atoms): 33 to 533 s each on 16 vCPUs (Intel Xeon)."]}